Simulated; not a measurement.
{"formula": "Y10Sn3As3", "space_group": "P-62m", "property": "Bader charges", "method": {"name": "r²SCAN, with Bader's analysis of the density", "program": "our DFT code", "known_error": "In our tests on over 100 crystals, our DFT code's and VASP's mean charges of an element differed by 0.01 e in the median, and by about 0.3 e at most, in perchlorates, where our DFT code's match a calculation with all the electrons."}, "notes": ["A Bader charge is not an oxidation state: in a salt it's usually smaller, and in an alloy it also counts how the atoms share the space.", "Our own script averages the atoms' charges, and gives any maximum of the density on a bond between two like atoms of a non-metal or metalloid to those atoms.", "Electrons between the atoms, as in an electride, count as an atom's unless the density has a maximum there.", "The values leave out spin–orbit coupling."], "structure": {"cell": {"a": 8.734, "c": 6.385}, "sites": [["Y", "3f", 0.2433, 0, 0], ["Y", "3g", 0.7547, 0, 0.5], ["Y", "4h", "1/3", "2/3", 0.2579], ["Sn", "3f", 0.6065, 0, 0], ["As", "3g", 0.3836, 0, 0.5]], "relaxed_in": "r²SCAN", "starting_structure": "a guess, made by putting other elements into a structure that a learned potential had relaxed, and scaling its cell"}, "values": {"mean_charges_e": {"Y": 1.36, "Sn": -2.29, "As": -2.08}, "mean_basin_volumes_Å3": {"Y": 19.3, "Sn": 39.8, "As": 34.6}, "electrons_outside_the_atoms_per_formula_unit": 0.53}, "ground_state": {"method": "r²SCAN", "program": "our DFT code", "energy_above_hull_meV_per_atom": 86, "magnetic_order": "none"}, "notes_on_the_results": {"notes": ["The density has maxima away from the nuclei, whose 0.53 electrons per formula unit belong to no atom."]}, "run_times": {"this_property": ["Our DFT code, r²SCAN single point with Bader charges (16 atoms, 288 k-points): 2.6 min on 4 vCPUs (Intel Xeon)."]}}